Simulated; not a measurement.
{"material": "Fd-3m YRh₂(100) on I4/mmm K₂MgH₄(001)", "family": "metals on semiconductors and insulators", "design": {"substrate": "K2MgH4", "film": "YRh2", "fit": 1}, "method": "One abrupt interface between two stoichiometric slabs in vacuum, at 0 K, with the film strained to the substrate. Indices are on the axes of each space group's standard setting. Each crystal was relaxed beforehand in r²SCAN+rVV10 in VASP. The learned potential PET-MAD ranked its faces and endings, and with D3 chose the arrangement, and but for magnetic metals and some other magnets set the film's thinning and inner displacements and each slab's far face, which DFT holds as they are. r²SCAN+rVV10 in our DFT code (PAW, 480 eV, dipole correction) relaxed up to 6 Å on each side of the interface, and the same atoms of each slab alone, for up to three pairs of endings. The values are those of the pair with the highest work of separation less the cost of its two cuts, which is the potential's less what the bare slabs gain in DFT. Band edges are those of the unstrained bulk crystals in HSE06, plus any spin–orbit shift, lined up by the atoms' potentials in each slab's middle, and followed to the interface along any field there.", "check_against_measurements": {"summary": "The barriers were compared with published measurements on 249 pairs, whatever face was measured and with a pair's two barriers related by its measured gap, and were 0.45 eV off for electrons and 0.53 for holes (root mean square), with the largest misses on wide gaps. Their differences between two substrates under one metal beat predicting none, though for electrons only narrowly without the gaps of over 5 eV, but those between two metals on one substrate didn't: they were 0.44 eV off against 0.38, though 70% of those measured at 0.2 eV or more had the right sign. The works were compared with those of 62 pairs, mostly from liquid drops on ceramics or glass and then raised by 28% (the median by which the solid metals' calculated surface energies exceed their liquids' measured surface tensions), and were 0.76 J/m² too high on average, most of all on nitrides, SiC and diamond, and their differences were worse than predicting none (1.04 against 0.54 J/m²). The dipole is unchecked. Where two metals' barriers were calculated to differ by 0.65 eV or more, the measured difference was typically a third of that, so a ranking of metals is the calculation's, and may not hold in real contacts. The 25 electron barriers that were calculated at 0.6 eV or less, with 1.5 eV or more for holes, were 0.5 eV too low on average. About a fifth of the library was added after this comparison: most of its magnets, ordered alloys and semimetals, every crystal of over 24 atoms, and those with Pr, Nd or a noble gas. Eleven electron barriers with those metals, seven of them Cr's, were then 0.77 eV off, or 0.43 without Cr on BN, which was 2.2 eV too low. Three more were stopped unfinished.", "properties": {"electron barrier": {"bar": "missed, with an error in a change of substrate of 0.63 eV, against a bar of 0.40 and 1.31 for predicting no change", "least_change_taken_as_resolved": "0.65 eV"}, "hole barrier": {"bar": "missed, with an error in a change of substrate of 0.80 eV, against a bar of 0.40 and 1.71 for predicting no change", "least_change_taken_as_resolved": "0.8 eV"}}, "failed": {"a barrier's change between two metals on one substrate": "an error of 0.44 eV, against a bar of 0.40 and 0.38 for predicting no change", "work of separation": "an error in a change of 1.04 J/m², against a bar of 0.45 and 0.54 for predicting no change"}}, "known_limit": "Against measurements of liquid metals on crystals with a gap, this method's works of separation did worse than predicting no change. They are those of ideal, clean faces, and can be many times the measured ones, above all on diamond, SiC and nitrides. Our DFT code often warns that a k-mesh, which is shifted off Γ, lacks the crystal's symmetry. For 107 bulk crystals with that warning, the HSE06 gaps were within 0.1 eV of VASP's. Its effect on the slabs is untested.", "warnings": ["Nothing tests how far the two crystals would react in time, or whether this interface could be grown. Other faces, endings or oxygen contents can give very different values."], "caution": "Some of these results are doubtful; see the notes after them.", "substrate": {"formula": "K2MgH4", "space_group": "I4/mmm", "lattice_lengths_A": [3.986, 3.986, 13.451], "face": "(001)", "cells_in_the_ending": 1, "outer_planes_before_relaxing": "KH, MgH₂ at 2.0 Å", "on_the_relaxed_bare_face": "each element's outermost atom lies at a depth of 0.0 Å for H, 0.0 Å for K and 2.0 Å for Mg", "hse06_gap_eV": 4.55, "r2scan_rvv10_gap_without_spin_orbit_coupling_eV": 4.06, "spin_orbit_coupling_included": false, "bare_ionisation_energy_eV": 4.19, "bare_electron_affinity_eV": -0.36}, "film": {"formula": "YRh2", "space_group": "Fd-3m", "lattice_lengths_A": [7.482, 7.482, 7.482], "face": "(100)", "cells_in_the_ending": 1, "outer_planes_before_relaxing": "Rh₂, Y at 0.9 Å, Rh₂ at 1.9 Å, Y at 2.8 Å", "on_the_relaxed_bare_face": "each element's outermost atom lies at a depth of 0.0 Å for Rh and 0.6 Å for Y", "note": "The lattice lengths are the unstrained crystal's, and the bare levels the strained film's.", "bare_work_function_eV": 4.4}, "fit": "5 cells of YRh₂(100) on 8 of K₂MgH₄(001), with [031] along [1-10], in 127.1 Å² and 273 atoms; the film is strained by −4.7% and −4.7% in the plane and +5.8% along its normal", "values": {"electron_barrier_eV": 0.49, "hole_barrier_eV": 4.06, "work_of_separation_J_per_m2": 0.94, "shortest_distance_across_A": 1.74, "interface_dipole_eV": 4.27}, "standard_errors": {"electron_barrier_eV": 0.05, "hole_barrier_eV": 0.05, "interface_dipole_eV": 0.05}, "definitions": {"electron_barrier_eV": "The substrate's conduction edge less the Fermi level.", "hole_barrier_eV": "The Fermi level less the substrate's valence edge.", "work_of_separation_J_per_m2": "The energy to part the interface into two relaxed slabs, with the film still strained.", "shortest_distance_across_A": "The shortest distance between an atom of the substrate and one of the film.", "interface_dipole_eV": "How far joining raises the film's levels against the substrate's, from where a common vacuum level puts them.", "standard_errors": "Rough allowances for tied endings, a field in a slab, charge in r²SCAN's bands or a semimetal's gap on the k-mesh. They aren't statistical, and leave out the method's own error."}, "search": ["the learned potential PET-MAD, with D3's dispersion, relaxed 30 placings of 3 pairs of endings, and has a work of separation of 0.94 J/m² for this one", "K₂MgH₄ ends, before relaxing and in one cell of its face, in KH, MgH₂ at 2.0 Å", "YRh₂ ends, before relaxing and in one cell of its face, in Rh₂, Y at 0.9 Å, Rh₂ at 1.9 Å, Y at 2.8 Å"], "other_endings": ["in the same DFT with YRh₂ ending in Rh, Y at 0.9 Å, Rh₂ at 1.9 Å, Y at 2.8 Å (the cut goes through a plane of Rh₂, and leaves it partly filled, with Rh), which ranks 0.23 J/m² behind: electron barrier 1.03 eV, hole barrier 3.52 eV, dipole +3.00 eV and work of separation 0.91 J/m², with a bare work function of 3.67 eV for YRh₂ and Rh–H nearest across (its joined cell's furthest atom, of Rh, moved 2.51 Å; less sure, for a rearranged joined cell, a rearranged bare slab and the start of a reaction or of mixing)", "in the same DFT with YRh₂ ending in Y, Rh₂ at 0.9 Å, Y at 1.9 Å, Rh₂ at 2.8 Å, which ranks 0.31 J/m² behind: electron barrier 1.62 eV, hole barrier 2.93 eV, dipole +1.76 eV and work of separation 0.62 J/m², with a bare work function of 3.02 eV for YRh₂ and Y–H nearest across (its joined cell's furthest atom, of Y, moved 1.16 Å)"], "bonding": "shortest distance across 1.74 Å (Rh–H, the film's atom first); contacts within 1.17 times their covalent radii and 0.7 Å of both atoms' shortest: Rh–H 7.9 per nm² at 1.74–1.85 Å, Rh–K 1.6 per nm² at 2.97 Å, Y–K 1.6 per nm² at 3.52–3.54 Å", "structure": {"cell_A": [[7.972, 7.972, 0.0], [-7.972, 7.972, 0.0], [0.0, 0.0, 46.08]], "symbols": "H K Mg H H K H H K Mg H H K H H K Mg H H K H H K Mg H H K H H K Mg H H K H H K Mg H H K H H K Mg H H K H H K Mg H H K H H K Mg H H K H H K Mg H H K H H K Mg H H K H H K Mg H H K H H K Mg H H K H H K Mg H H K H H K Mg H H K H H K Mg H H K H H K Mg H H K H H K Mg H H K H H K Mg H H K H H K Mg H H K H H K Mg H H K H H K Mg H H K H H K Mg H H K H H K Mg H H K H Y Rh Rh Y Rh Rh Y Rh Rh Y Rh Rh Y Rh Rh Y Rh Rh Y Rh Rh Y Rh Rh Y Rh Rh Y Rh Rh Y Rh Rh Y Rh Rh Y Rh Rh Y Rh Rh Y Rh Rh Y Rh Rh Y Rh Rh Y Rh Rh Y Rh Rh Y Rh Rh Y Rh Rh Y Rh Rh Y Rh Rh Y Rh Rh Y Rh Rh Y Rh Rh Y Rh Rh Y Rh Rh Y Rh Rh Y Rh Rh Y Rh Rh Y Rh Rh Y Rh Rh Y Rh Rh Y Rh Rh", "substrate_atoms": 168, "positions_from_the_learned_potential_A": [[3.98, 11.95, 6.7], [-2.0, 5.97, 6.73], [3.98, 11.96, 8.67], [-2.0, 3.99, 8.69], [-3.98, 5.98, 8.69], [-2.0, 5.98, 10.61], [3.98, 11.96, 10.67], [-1.99, 5.98, 13.38], [-3.99, 3.99, 13.43], [-1.99, 5.98, 15.38], [-3.99, 5.98, 15.38], [-1.99, 3.99, 15.38], [-3.99, 3.99, 17.32], [-1.99, 5.98, 17.37], [3.89, 11.98, 20.09], [-2.02, 5.94, 20.05], [3.93, 11.89, 21.98], [-2.08, 3.97, 22.01], [-3.99, 5.97, 22.22], [-1.9, 5.79, 24.04], [-1.17, 7.9, 25.61], [-3.99, 7.97, 6.7], [-2.0, 9.96, 6.73], [-3.99, 7.97, 8.67], [-2.0, 7.98, 8.69], [-3.98, 9.97, 8.69], [-2.0, 9.96, 10.61], [-3.99, 7.97, 10.67], [-1.99, 9.97, 13.38], [-3.99, 7.97, 13.43], [-1.99, 9.97, 15.38], [-3.99, 9.97, 15.38], [-1.99, 7.97, 15.38], [-3.99, 7.97, 17.32], [-1.99, 9.97, 17.37], [-3.99, 7.97, 20.1], [-2.0, 10.02, 20.09], [-3.98, 7.98, 21.97], [-2.03, 7.98, 22.21], [-3.97, 9.99, 22.21], [-2.4, 10.21, 24.53], [0.01, 11.96, 25.34], [7.97, 7.97, 6.7], [-5.98, 9.96, 6.73], [7.97, 7.97, 8.67], [-5.98, 7.98, 8.69], [0.0, 1.99, 8.69], [1.99, 1.99, 10.61], [7.97, 7.97, 10.67], [1.99, 1.99, 13.38], [0.0, 0.0, 13.43], [1.99, 1.99, 15.38], [0.0, 1.99, 15.38], [-5.98, 7.97, 15.38], [0.0, 0.0, 17.32], [1.99, 1.99, 17.37], [0.09, 15.84, 20.03], [2.03, 2.04, 20.05], [-7.89, 7.94, 21.88], [-5.93, 7.99, 22.22], [0.07, 1.92, 22.0], [1.91, 2.18, 24.02], [3.88, 4.31, 24.93], [-0.01, 3.98, 6.7], [1.99, 5.97, 6.73], [-0.0, 3.99, 8.67], [1.99, 3.99, 8.69], [0.0, 5.98, 8.69], [1.99, 5.98, 10.61], [-0.0, 3.98, 10.67], [1.99, 5.98, 13.38], [0.0, 3.99, 13.43], [1.99, 5.98, 15.38], [0.0, 5.98, 15.38], [1.99, 3.99, 15.38], [0.0, 3.99, 17.32], [1.99, 5.98, 17.37], [-0.0, 3.99, 20.07], [2.01, 6.01, 20.07], [0.0, 3.99, 21.98], [2.08, 4.01, 22.01], [-0.07, 6.06, 22.0], [1.93, 5.93, 23.96], [4.0, 7.97, 23.98], [-0.01, 7.97, 6.7], [1.99, 9.96, 6.73], [-0.0, 7.97, 8.67], [1.99, 7.98, 8.69], [0.0, 9.97, 8.69], [1.99, 9.96, 10.61], [-0.0, 7.97, 10.67], [1.99, 9.97, 13.38], [0.0, 7.97, 13.43], [1.99, 9.97, 15.38], [0.0, 9.97, 15.38], [1.99, 7.97, 15.38], [0.0, 7.97, 17.32], [1.99, 9.97, 17.37], [-0.09, 8.07, 20.03], [2.0, 9.94, 20.1], [-0.08, 8.01, 21.88], [1.87, 7.98, 22.11], [-0.06, 9.96, 22.29], [1.85, 9.46, 24.49], [4.08, 11.64, 24.88], [-0.01, 11.95, 6.7], [1.99, 13.95, 6.73], [-0.0, 11.96, 8.67], [1.99, 11.96, 8.69], [0.0, 13.95, 8.69], [1.99, 13.95, 10.61], [-0.0, 11.96, 10.67], [-5.98, 5.98, 13.38], [0.0, 11.96, 13.43], [-5.98, 5.98, 15.38], [0.0, 13.95, 15.38], [1.99, 11.96, 15.38], [0.0, 11.96, 17.32], [-5.98, 5.98, 17.37], [0.0, 11.96, 20.2], [2.01, 13.9, 20.09], [0.01, 11.96, 22.1], [1.98, 11.95, 22.28], [0.07, 13.97, 22.3], [-5.57, 5.78, 24.52], [-3.98, 7.98, 25.41], [3.98, 3.98, 6.7], [-2.0, 13.95, 6.73], [3.98, 3.99, 8.67], [-2.0, 11.96, 8.69], [3.99, 5.98, 8.69], [5.97, 5.98, 10.61], [3.98, 3.98, 10.67], [5.98, 5.98, 13.38], [-3.99, 11.96, 13.43], [5.98, 5.98, 15.38], [3.99, 5.98, 15.38], [-1.99, 11.96, 15.38], [3.99, 3.99, 17.32], [5.98, 5.98, 17.37], [-3.89, 11.93, 20.08], [5.98, 6.01, 20.11], [4.05, 4.06, 21.96], [-1.97, 11.99, 22.28], [4.0, 5.97, 22.06], [6.16, 6.51, 24.49], [-6.78, 8.07, 25.62], [3.98, 7.97, 6.7], [5.98, 9.96, 6.73], [3.98, 7.97, 8.67], [5.98, 7.98, 8.69], [3.99, 9.97, 8.69], [5.97, 9.96, 10.61], [3.98, 7.97, 10.67], [-1.99, 1.99, 13.38], [3.99, 7.97, 13.43], [-1.99, 1.99, 15.38], [3.99, 9.97, 15.38], [5.98, 7.97, 15.38], [3.99, 7.97, 17.32], [-1.99, 1.99, 17.37], [3.99, 7.97, 20.15], [5.96, 9.95, 20.07], [3.99, 7.97, 22.12], [6.11, 7.98, 22.1], [3.97, 9.98, 22.06], [-1.92, 2.05, 23.96], [0.01, 3.99, 23.8], [2.41, 11.19, 39.38], [0.37, 9.2, 38.49], [2.85, 8.39, 38.49], [0.02, 11.98, 37.36], [2.0, 9.98, 36.58], [1.22, 7.61, 36.58], [-0.78, 9.59, 35.49], [3.6, 10.79, 34.57], [1.22, 11.59, 34.57], [1.61, 8.8, 33.57], [-1.18, 8.4, 32.58], [-0.38, 10.79, 32.58], [2.42, 11.2, 31.56], [0.44, 9.26, 30.58], [2.83, 8.42, 30.61], [0.02, 11.99, 29.59], [2.13, 9.98, 28.55], [1.25, 7.63, 28.7], [-0.69, 9.56, 27.57], [3.69, 11.09, 26.47], [1.2, 11.6, 26.75], [-0.78, 1.62, 39.38], [5.16, 7.61, 38.49], [-0.33, 14.77, 38.49], [4.8, 10.39, 37.36], [6.79, 8.39, 36.58], [6.0, 6.01, 36.58], [4.0, 8.0, 35.49], [0.41, 1.22, 34.57], [-1.97, 2.02, 34.57], [6.4, 7.2, 33.57], [3.61, 6.8, 32.58], [4.4, 9.2, 32.58], [-0.79, 1.61, 31.57], [5.18, 7.58, 30.61], [-0.41, 14.72, 30.58], [4.79, 10.41, 29.6], [6.76, 8.37, 28.7], [5.88, 6.01, 28.56], [4.01, 8.0, 27.42], [0.27, 1.17, 26.75], [5.87, 10.04, 26.97], [0.82, 6.4, 39.38], [-1.22, 4.42, 38.49], [1.26, 3.61, 38.49], [-1.58, 7.2, 37.36], [0.41, 5.2, 36.58], [-0.37, 2.82, 36.58], [-2.37, 4.81, 35.49], [2.0, 6.01, 34.57], [-0.37, 6.8, 34.57], [0.02, 4.01, 33.57], [-2.77, 3.61, 32.58], [-1.98, 6.01, 32.58], [0.83, 6.42, 31.57], [-1.18, 4.42, 30.63], [1.22, 3.61, 30.64], [-1.57, 7.22, 29.62], [0.38, 5.22, 28.68], [-0.34, 2.81, 28.69], [-2.36, 4.9, 27.53], [2.14, 5.97, 26.97], [-0.24, 6.86, 26.75], [-2.37, 12.78, 39.38], [-4.41, 10.8, 38.49], [-1.93, 9.98, 38.49], [3.21, 5.61, 37.36], [-2.78, 11.58, 36.58], [-3.56, 9.2, 36.58], [2.41, 3.22, 35.49], [-1.18, 12.39, 34.57], [4.41, 5.21, 34.57], [-3.17, 10.39, 33.57], [2.01, 2.02, 32.58], [2.81, 4.41, 32.58], [-2.39, 12.76, 31.56], [-4.39, 10.76, 30.57], [-1.97, 9.99, 30.57], [3.22, 5.59, 29.6], [-2.77, 11.55, 28.62], [-3.59, 9.19, 28.59], [2.39, 3.12, 27.52], [-1.16, 12.36, 26.76], [4.32, 4.9, 26.49], [-3.97, 8.0, 39.38], [-6.01, 6.01, 38.49], [-3.52, 5.2, 38.49], [-6.36, 8.8, 37.36], [-4.37, 6.8, 36.58], [2.81, 12.39, 36.58], [0.81, 14.38, 35.49], [-2.78, 7.6, 34.57], [-5.16, 8.4, 34.57], [-4.77, 5.61, 33.57], [0.42, 13.18, 32.58], [-6.76, 7.6, 32.58], [-3.97, 8.0, 31.57], [-5.97, 6.01, 30.57], [-3.55, 5.24, 30.58], [-6.37, 8.78, 29.62], [-4.35, 6.81, 28.59], [2.8, 12.41, 28.62], [0.72, 14.41, 27.58], [-2.69, 7.66, 26.65], [-5.25, 8.33, 26.65]], "relaxed_positions_A": [[3.98, 11.95, 6.7], [-2.0, 5.97, 6.73], [3.98, 11.96, 8.67], [-2.0, 3.99, 8.69], [-3.98, 5.98, 8.69], [-2.0, 5.98, 10.61], [3.98, 11.96, 10.67], [-1.99, 5.98, 13.38], [-3.99, 3.99, 13.43], [-1.99, 5.98, 15.38], [-3.99, 5.98, 15.38], [-1.99, 3.99, 15.38], [-3.99, 3.99, 17.32], [-1.99, 5.98, 17.37], [3.89, 11.98, 20.15], [-2.05, 5.94, 20.15], [3.94, 11.87, 22.17], [-2.06, 3.96, 22.02], [-3.99, 5.99, 22.27], [-1.87, 5.76, 24.09], [-1.17, 7.89, 25.64], [-3.99, 7.97, 6.7], [-2.0, 9.96, 6.73], [-3.99, 7.97, 8.67], [-2.0, 7.98, 8.69], [-3.98, 9.97, 8.69], [-2.0, 9.96, 10.61], [-3.99, 7.97, 10.67], [-1.99, 9.97, 13.38], [-3.99, 7.97, 13.43], [-1.99, 9.97, 15.38], [-3.99, 9.97, 15.38], [-1.99, 7.97, 15.38], [-3.99, 7.97, 17.32], [-1.99, 9.97, 17.37], [-3.98, 7.98, 20.1], [-2.0, 10.04, 20.22], [-3.98, 7.98, 22.02], [-2.03, 7.97, 22.18], [-3.97, 9.97, 22.27], [-2.38, 10.15, 24.58], [0.01, 11.97, 25.33], [7.97, 7.97, 6.7], [-5.98, 9.96, 6.73], [7.97, 7.97, 8.67], [-5.98, 7.98, 8.69], [0.0, 1.99, 8.69], [1.99, 1.99, 10.61], [7.97, 7.97, 10.67], [1.99, 1.99, 13.38], [0.0, 0.0, 13.43], [1.99, 1.99, 15.38], [0.0, 1.99, 15.38], [-5.98, 7.97, 15.38], [0.0, 0.0, 17.32], [1.99, 1.99, 17.37], [0.1, 15.84, 20.02], [2.06, 2.04, 20.14], [-7.9, 7.96, 21.92], [-5.93, 7.99, 22.18], [0.07, 1.93, 21.99], [1.88, 2.22, 24.09], [3.93, 4.28, 24.64], [-0.01, 3.98, 6.7], [1.99, 5.97, 6.73], [-0.0, 3.99, 8.67], [1.99, 3.99, 8.69], [0.0, 5.98, 8.69], [1.99, 5.98, 10.61], [-0.0, 3.98, 10.67], [1.99, 5.98, 13.38], [0.0, 3.99, 13.43], [1.99, 5.98, 15.38], [0.0, 5.98, 15.38], [1.99, 3.99, 15.38], [0.0, 3.99, 17.32], [1.99, 5.98, 17.37], [0.0, 3.99, 20.04], [2.03, 6.0, 20.15], [0.0, 3.99, 22.0], [2.07, 4.02, 22.01], [-0.06, 6.06, 21.99], [1.92, 5.96, 24.05], [3.99, 7.98, 23.99], [-0.01, 7.97, 6.7], [1.99, 9.96, 6.73], [-0.0, 7.97, 8.67], [1.99, 7.98, 8.69], [0.0, 9.97, 8.69], [1.99, 9.96, 10.61], [-0.0, 7.97, 10.67], [1.99, 9.97, 13.38], [0.0, 7.97, 13.43], [1.99, 9.97, 15.38], [0.0, 9.97, 15.38], [1.99, 7.97, 15.38], [0.0, 7.97, 17.32], [1.99, 9.97, 17.37], [-0.09, 8.08, 20.02], [1.99, 9.98, 20.21], [-0.07, 8.0, 21.92], [1.88, 7.97, 22.1], [-0.06, 9.95, 22.3], [1.91, 9.49, 24.51], [4.05, 11.69, 24.61], [-0.01, 11.95, 6.7], [1.99, 13.95, 6.73], [-0.0, 11.96, 8.67], [1.99, 11.96, 8.69], [0.0, 13.95, 8.69], [1.99, 13.95, 10.61], [-0.0, 11.96, 10.67], [-5.98, 5.98, 13.38], [0.0, 11.96, 13.43], [-5.98, 5.98, 15.38], [0.0, 13.95, 15.38], [1.99, 11.96, 15.38], [0.0, 11.96, 17.32], [-5.98, 5.98, 17.37], [0.0, 11.96, 20.24], [2.01, 13.88, 20.22], [0.0, 11.96, 22.22], [1.97, 11.94, 22.3], [0.07, 13.98, 22.3], [-5.58, 5.83, 24.57], [-3.98, 7.99, 25.51], [3.98, 3.98, 6.7], [-2.0, 13.95, 6.73], [3.98, 3.99, 8.67], [-2.0, 11.96, 8.69], [3.99, 5.98, 8.69], [5.97, 5.98, 10.61], [3.98, 3.98, 10.67], [5.98, 5.98, 13.38], [-3.99, 11.96, 13.43], [5.98, 5.98, 15.38], [3.99, 5.98, 15.38], [-1.99, 11.96, 15.38], [3.99, 3.99, 17.32], [5.98, 5.98, 17.37], [-3.88, 11.94, 20.14], [5.99, 5.98, 20.21], [4.04, 4.09, 22.15], [-1.96, 11.99, 22.3], [4.0, 6.0, 22.04], [6.08, 6.48, 24.5], [-6.77, 8.09, 25.65], [3.98, 7.97, 6.7], [5.98, 9.96, 6.73], [3.98, 7.97, 8.67], [5.98, 7.98, 8.69], [3.99, 9.97, 8.69], [5.97, 9.96, 10.61], [3.98, 7.97, 10.67], [-1.99, 1.99, 13.38], [3.99, 7.97, 13.43], [-1.99, 1.99, 15.38], [3.99, 9.97, 15.38], [5.98, 7.97, 15.38], [3.99, 7.97, 17.32], [-1.99, 1.99, 17.37], [3.99, 7.98, 20.12], [5.95, 9.96, 20.15], [3.99, 7.98, 22.14], [6.1, 7.98, 22.09], [3.98, 9.96, 22.05], [-1.9, 2.03, 24.05], [0.01, 3.99, 23.81], [2.41, 11.18, 39.35], [0.37, 9.2, 38.46], [2.85, 8.38, 38.45], [0.02, 11.98, 37.33], [2.0, 9.98, 36.54], [1.22, 7.6, 36.55], [-0.78, 9.59, 35.46], [3.6, 10.78, 34.54], [1.22, 11.58, 34.54], [1.61, 8.79, 33.53], [-1.18, 8.39, 32.54], [-0.39, 10.78, 32.54], [2.39, 11.2, 31.54], [0.44, 9.26, 30.53], [2.83, 8.41, 30.58], [0.01, 11.98, 29.51], [2.12, 9.99, 28.54], [1.25, 7.61, 28.71], [-0.67, 9.54, 27.53], [3.72, 11.29, 26.27], [1.19, 11.59, 26.69], [-0.78, 1.61, 39.35], [5.15, 7.6, 38.46], [-0.34, 14.76, 38.45], [4.8, 10.38, 37.33], [6.79, 8.38, 36.54], [6.0, 6.0, 36.55], [4.0, 7.99, 35.46], [0.41, 1.22, 34.54], [-1.97, 2.01, 34.54], [6.39, 7.2, 33.53], [3.6, 6.8, 32.54], [4.4, 9.19, 32.54], [-0.8, 1.61, 31.54], [5.17, 7.58, 30.58], [-0.41, 14.7, 30.53], [4.77, 10.44, 29.58], [6.75, 8.38, 28.71], [5.88, 6.0, 28.54], [4.0, 7.99, 27.44], [0.2, 1.16, 26.71], [5.75, 10.06, 27.0], [0.81, 6.4, 39.35], [-1.23, 4.41, 38.46], [1.26, 3.6, 38.45], [-1.58, 7.19, 37.33], [0.41, 5.19, 36.54], [-0.38, 2.82, 36.55], [-2.38, 4.8, 35.46], [2.0, 6.0, 34.54], [-0.38, 6.8, 34.54], [0.01, 4.01, 33.53], [-2.78, 3.61, 32.54], [-1.98, 6.0, 32.54], [0.83, 6.41, 31.54], [-1.19, 4.42, 30.59], [1.21, 3.6, 30.59], [-1.56, 7.22, 29.57], [0.41, 5.21, 28.67], [-0.38, 2.81, 28.67], [-2.32, 4.92, 27.49], [2.24, 5.93, 27.0], [-0.17, 6.86, 26.71], [-2.38, 12.78, 39.35], [-4.41, 10.79, 38.46], [-1.93, 9.98, 38.45], [3.2, 5.6, 37.33], [-2.78, 11.57, 36.54], [-3.57, 9.19, 36.55], [2.41, 3.21, 35.46], [-1.19, 12.38, 34.54], [4.41, 5.2, 34.54], [-3.17, 10.39, 33.53], [2.01, 2.01, 32.54], [2.8, 4.41, 32.54], [-2.37, 12.76, 31.54], [-4.38, 10.75, 30.55], [-1.96, 9.99, 30.53], [3.24, 5.55, 29.58], [-2.79, 11.55, 28.56], [-3.57, 9.18, 28.58], [2.35, 3.09, 27.48], [-1.16, 12.36, 26.69], [4.28, 4.7, 26.29], [-3.97, 7.99, 39.35], [-6.01, 6.01, 38.46], [-3.53, 5.2, 38.45], [-6.36, 8.79, 37.33], [-4.38, 6.79, 36.54], [2.81, 12.38, 36.55], [0.81, 14.37, 35.46], [-2.78, 7.6, 34.54], [-5.16, 8.39, 34.54], [-4.77, 5.6, 33.53], [0.41, 13.18, 32.54], [-6.76, 7.59, 32.54], [-3.97, 7.99, 31.53], [-5.98, 6.0, 30.52], [-3.56, 5.24, 30.55], [-6.38, 8.77, 29.57], [-4.37, 6.81, 28.58], [2.83, 12.41, 28.55], [0.7, 14.42, 27.53], [-2.68, 7.62, 26.64], [-5.27, 8.36, 26.64]], "largest_force_eV_per_A": 0.052}, "notes_on_the_results": {"warnings": ["The slab of K₂MgH₄ carries a field, by which its levels are put 0.37 eV lower at the interface than in its middle. The values are less sure for that.", "The joined cell has rearranged, moving an atom of H in K₂MgH₄ by 2.0 Å, and another search could end elsewhere.", "The crystals have begun to react or mix, and the values include that. These atoms have lost at least half of their shortest bonds to their own crystal, and are bonded to the other: 4 H of K₂MgH₄ (from Mg to Rh).", "The comparison with measurements had no search of the whole zone, and took every spin–orbit shift from r²SCAN, so it doesn't test how the edges of K₂MgH₄ are found here."]}, "run_times": ["structure search with the learned potential PET-MAD and D3 (273 atoms): 846 s on 16 vCPUs (AMD EPYC).", "r²SCAN+rVV10 potentials and edges of a bulk crystal in our DFT code (7 atoms): 5 s on 16 vCPUs (AMD EPYC).", "HSE06 band edges of a bulk crystal in our DFT code (7 atoms): 7 s on 16 vCPUs (AMD EPYC).", "r²SCAN+rVV10 relaxation of a slab in our DFT code (273 atoms): 13,217 s on 16 vCPUs (Intel Xeon).", "r²SCAN+rVV10 single point of a slab in our DFT code (273 atoms): 7,044 s on 60 vCPUs (Intel Xeon).", "r²SCAN+rVV10 relaxation of a slab in our DFT code, 5 runs (105 to 273 atoms): 85 to 1,204 s each on 16 vCPUs (Intel Xeon).", "r²SCAN+rVV10 single point of a slab in our DFT code, 4 runs (105 to 168 atoms): 93 to 293 s each on 16 vCPUs (Intel Xeon).", "r²SCAN+rVV10 relaxation of a slab in our DFT code (273 atoms): 5,432 s on 16 vCPUs (Intel Xeon).", "r²SCAN+rVV10 single point of a slab in our DFT code, 2 runs (273 atoms): 641 to 669 s each on 60 vCPUs (Intel Xeon).", "HSE06 band edges of K₂MgH₄, at listed points and over the zone, in our DFT code (7 atoms): 14 s on 16 vCPUs (AMD EPYC)."]}